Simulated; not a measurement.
{"formula": "SrSbO3", "space_group": "P2_1/c", "property": "band gap", "method": {"name": "HSE06, without phonons or spin–orbit coupling, but for the values that name the coupling", "program": "dft", "known_error": "In our tests on 31 oxides and halides of Zn, Cd, Ga, In, Ge, Sn or Sb, HSE06's gap was nearly always narrower than the measured one, by 0.55 eV on average."}, "notes": ["The change that spin–orbit coupling makes to the gap is from HSE06 made self-consistent with it.", "Coordinates of k are in the reciprocal axes of the conventional cell."], "structure": {"cell": {"a": 5.834, "b": 5.922, "c": 10.116, "beta": 125.02}, "sites": [["Sr", "4e", 0.2402, 0.0406, 0.7499], ["Sb", "2a", 0, 0, 0], ["Sb", "2d", 0.5, 0, 0.5], ["O", "4e", 0.1436, 0.2249, 0.4526], ["O", "4e", 0.2321, 0.6957, 0.4571], ["O", "4e", 0.3188, 0.0269, 0.2338]], "relaxed_in": "r²SCAN", "starting_structure": "a guess, made by putting other elements into another crystal's structure, and relaxing or resizing it with learned potentials"}, "values": {"band_gap_eV": 2.01, "gap_type": "indirect", "valence_top_at": "zone-boundary point k = (0.5, 0.5, −0.5)", "conduction_bottom_at": "zone-boundary point k = (0.5, 0, 0)", "least_direct_gap_eV": 2.87, "least_direct_gap_at": "zone-boundary point k = (0.5, 0, 0)", "band_gap_with_spin_orbit_eV": 1.97, "least_direct_gap_with_spin_orbit_eV": 2.84}, "ground_state": {"method": "r²SCAN", "program": "dft", "energy_above_hull_meV_per_atom": 128, "band_gap_eV": 1.47, "band_gap_with_spin_orbit_eV": 1.44, "magnetic_order": "none"}, "run_times": {"this_property": ["HSE06 single point with band energies, 2 runs (20 atoms): 15 s (18 k-points, bands at 2 k-points) and 38 s (60 k-points, bands at 7 k-points) on 16 vCPUs (AMD EPYC).", "HSE06+SOC single point with band energies (20 atoms, 18 k-points, bands at 2 k-points): 66 s on 32 vCPUs (AMD EPYC).", "Together these used 49 vCPU-minutes."]}}